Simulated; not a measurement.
{"formula": "Ca4V2O9", "space_group": "P-3c1", "property": "infrared spectrum", "method": {"name": "r²SCAN, from the harmonic vibrations at Γ and the Born charges", "program": "dft", "known_error": "In our tests of r²SCAN on 200 measured infrared and Raman lines of 41 crystals, half of the frequencies were within 1.6% and nine in ten within 7%, soft ones worst, but no intensity was compared with a measurement."}, "notes": ["By symmetry, the optical modes are 7A1g + 15Eg, seen in Raman spectra alone; 7A2u + 14Eu, seen in infrared spectra alone; and 7A1u + 8A2g, seen in neither.", "Only a few kinds of bond are examined in naming a mode's motion, so it may also stretch others.", "The lines are at their harmonic, transverse frequencies. Stability away from Γ wasn't calculated. Intensities are areas, averaged over directions and for a mole of the formula as it's written. A relative one has the largest as 100, and is null where symmetry forbids the line. Brackets give the direction of the field that is absorbed. Only the main shares of the kinetic energy are given.", "The remaining notes are on the crystal's structure and ground state.", "In our tests on thirteen oxides of pentavalent V, the gap in r²SCAN was from 13% narrower than the measured one to 30% wider, and more often wider."], "caution": "Some of these results are doubtful; see the notes after them.", "structure": {"cell": {"a": 5.496, "c": 14.283}, "sites": [["Ca", "4d", "1/3", "2/3", 0.0305], ["Ca", "4d", "1/3", "2/3", 0.3034], ["V", "4c", 0, 0, 0.1477], ["O", "6f", 0.2563, 0, 0.25], ["O", "12g", 0.0434, 0.3079, 0.9093]], "relaxed_in": "r²SCAN", "starting_structure": "a guess, made by putting other elements into a known structure and scaling its cell"}, "values": {"infrared_active_lines": 21, "strongest_line_cm-1": 589, "its_intensity_km_per_mol": 4781, "total_intensity_km_per_mol": 15846, "highest_polar_longitudinal_frequency_cm-1": 775, "lines": [{"frequency_cm-1": 20, "symmetry": "Eu (⊥ c)", "relative_intensity": 0, "raman_active": false, "kinetic_energy": "V 47%, Ca 31%, O 21%"}, {"frequency_cm-1": 75, "symmetry": "Eg", "relative_intensity": null, "raman_active": true, "kinetic_energy": "O 43%, V 31%, Ca 27%", "motion": "shifts V₂O₉ groups"}, {"frequency_cm-1": 88, "symmetry": "Eg", "relative_intensity": null, "raman_active": true, "kinetic_energy": "V 55%, O 28%, Ca 17%"}, {"frequency_cm-1": 110, "symmetry": "A2g", "relative_intensity": null, "raman_active": false, "kinetic_energy": "O 51%, V 38%", "motion": "shifts V₂O₉ groups"}, {"frequency_cm-1": 115, "symmetry": "A2u (∥ c)", "relative_intensity": 13, "raman_active": false, "kinetic_energy": "O 45%, Ca 44%"}, {"frequency_cm-1": 134, "symmetry": "Eu (⊥ c)", "relative_intensity": 7, "raman_active": false, "kinetic_energy": "O 56%, Ca 40%"}, {"frequency_cm-1": 141, "symmetry": "A1g", "relative_intensity": null, "raman_active": true, "kinetic_energy": "Ca 90%"}, {"frequency_cm-1": 163, "symmetry": "A2g", "relative_intensity": null, "raman_active": false, "kinetic_energy": "Ca 71%, O 23%"}, {"frequency_cm-1": 175, "symmetry": "Eg", "relative_intensity": null, "raman_active": true, "kinetic_energy": "O 74%, Ca 25%"}, {"frequency_cm-1": 180, "symmetry": "A2g", "relative_intensity": null, "raman_active": false, "kinetic_energy": "Ca 89%"}, {"frequency_cm-1": 181, "symmetry": "A1u", "relative_intensity": null, "raman_active": false, "kinetic_energy": "Ca 75%, O 22%"}, {"frequency_cm-1": 186, "symmetry": "Eu (⊥ c)", "relative_intensity": 5, "raman_active": false, "kinetic_energy": "Ca 71%, O 20%"}, {"frequency_cm-1": 213, "symmetry": "Eu (⊥ c)", "relative_intensity": 1, "raman_active": false, "kinetic_energy": "Ca 51%, O 44%"}, {"frequency_cm-1": 220, "symmetry": "A2u (∥ c)", "relative_intensity": 21, "raman_active": false, "kinetic_energy": "Ca 77%"}, {"frequency_cm-1": 236, "symmetry": "Eg", "relative_intensity": null, "raman_active": true, "kinetic_energy": "Ca 72%, O 27%"}, {"frequency_cm-1": 238, "symmetry": "A1g", "relative_intensity": null, "raman_active": true, "kinetic_energy": "Ca 79%, O 16%"}, {"frequency_cm-1": 247, "symmetry": "A1g", "relative_intensity": null, "raman_active": true, "kinetic_energy": "O 69%, Ca 22%", "motion": "bends V₂O₉ groups"}, {"frequency_cm-1": 247, "symmetry": "Eg", "relative_intensity": null, "raman_active": true, "kinetic_energy": "Ca 76%, O 19%"}, {"frequency_cm-1": 249, "symmetry": "A1u", "relative_intensity": null, "raman_active": false, "kinetic_energy": "Ca 80%"}, {"frequency_cm-1": 266, "symmetry": "Eu (⊥ c)", "relative_intensity": 32, "raman_active": false, "kinetic_energy": "O 66%, Ca 29%"}, {"frequency_cm-1": 268, "symmetry": "Eg", "relative_intensity": null, "raman_active": true, "kinetic_energy": "O 61%, Ca 33%"}, {"frequency_cm-1": 280, "symmetry": "A1u", "relative_intensity": null, "raman_active": false, "kinetic_energy": "O 70%, Ca 17%", "motion": "bends V₂O₉ groups"}, {"frequency_cm-1": 287, "symmetry": "A2g", "relative_intensity": null, "raman_active": false, "kinetic_energy": "O 77%"}, {"frequency_cm-1": 289, "symmetry": "Eg", "relative_intensity": null, "raman_active": true, "kinetic_energy": "Ca 84%"}, {"frequency_cm-1": 290, "symmetry": "Eu (⊥ c)", "relative_intensity": 3, "raman_active": false, "kinetic_energy": "Ca 84%"}, {"frequency_cm-1": 320, "symmetry": "A2u (∥ c)", "relative_intensity": 0, "raman_active": false, "kinetic_energy": "O 79%"}, {"frequency_cm-1": 327, "symmetry": "Eg", "relative_intensity": null, "raman_active": true, "kinetic_energy": "O 63%, Ca 24%"}, {"frequency_cm-1": 338, "symmetry": "Eu (⊥ c)", "relative_intensity": 5, "raman_active": false, "kinetic_energy": "O 60%, Ca 25%"}, {"frequency_cm-1": 339, "symmetry": "A1g", "relative_intensity": null, "raman_active": true, "kinetic_energy": "V 55%, O 44%", "motion": "bends V₂O₉ groups"}, {"frequency_cm-1": 342, "symmetry": "A2u (∥ c)", "relative_intensity": 0, "raman_active": false, "kinetic_energy": "O 79%", "motion": "bends V₂O₉ groups"}, {"frequency_cm-1": 343, "symmetry": "A2g", "relative_intensity": null, "raman_active": false, "kinetic_energy": "O 80%"}, {"frequency_cm-1": 343, "symmetry": "Eg", "relative_intensity": null, "raman_active": true, "kinetic_energy": "O 74%, Ca 24%", "motion": "bends V₂O₉ groups"}, {"frequency_cm-1": 351, "symmetry": "Eu (⊥ c)", "relative_intensity": 25, "raman_active": false, "kinetic_energy": "O 82%"}, {"frequency_cm-1": 365, "symmetry": "A1u", "relative_intensity": null, "raman_active": false, "kinetic_energy": "V 43%, O 41%, Ca 17%", "motion": "bends V₂O₉ groups"}, {"frequency_cm-1": 387, "symmetry": "Eg", "relative_intensity": null, "raman_active": true, "kinetic_energy": "O 88%"}, {"frequency_cm-1": 399, "symmetry": "Eu (⊥ c)", "relative_intensity": 25, "raman_active": false, "kinetic_energy": "O 92%", "motion": "bends V₂O₉ groups"}, {"frequency_cm-1": 414, "symmetry": "A2u (∥ c)", "relative_intensity": 32, "raman_active": false, "kinetic_energy": "O 64%, V 22%"}, {"frequency_cm-1": 435, "symmetry": "Eu (⊥ c)", "relative_intensity": 8, "raman_active": false, "kinetic_energy": "O 86%", "motion": "bends V₂O₉ groups"}, {"frequency_cm-1": 435, "symmetry": "Eg", "relative_intensity": null, "raman_active": true, "kinetic_energy": "O 82%, V 16%", "motion": "bends V₂O₉ groups"}, {"frequency_cm-1": 455, "symmetry": "Eu (⊥ c)", "relative_intensity": 16, "raman_active": false, "kinetic_energy": "O 93%", "motion": "bends V₂O₉ groups"}, {"frequency_cm-1": 458, "symmetry": "Eg", "relative_intensity": null, "raman_active": true, "kinetic_energy": "O 93%", "motion": "bends V₂O₉ groups"}, {"frequency_cm-1": 465, "symmetry": "A1u", "relative_intensity": null, "raman_active": false, "kinetic_energy": "O 81%", "motion": "bends V₂O₉ groups"}, {"frequency_cm-1": 472, "symmetry": "A1g", "relative_intensity": null, "raman_active": true, "kinetic_energy": "O 78%, V 15%", "motion": "bends V₂O₉ groups"}, {"frequency_cm-1": 483, "symmetry": "A2g", "relative_intensity": null, "raman_active": false, "kinetic_energy": "O 90%", "motion": "bends V₂O₉ groups"}, {"frequency_cm-1": 555, "symmetry": "A2u (∥ c)", "relative_intensity": 25, "raman_active": false, "kinetic_energy": "O 86%"}, {"frequency_cm-1": 558, "symmetry": "Eg", "relative_intensity": null, "raman_active": true, "kinetic_energy": "O 87%", "motion": "stretches V–O antisymmetrically"}, {"frequency_cm-1": 562, "symmetry": "Eu (⊥ c)", "relative_intensity": 0, "raman_active": false, "kinetic_energy": "O 92%"}, {"frequency_cm-1": 569, "symmetry": "Eg", "relative_intensity": null, "raman_active": true, "kinetic_energy": "O 83%"}, {"frequency_cm-1": 573, "symmetry": "Eu (⊥ c)", "relative_intensity": 5, "raman_active": false, "kinetic_energy": "O 77%, V 22%", "motion": "stretches V–O antisymmetrically"}, {"frequency_cm-1": 581, "symmetry": "Eg", "relative_intensity": null, "raman_active": true, "kinetic_energy": "O 66%, V 32%", "motion": "stretches V–O antisymmetrically"}, {"frequency_cm-1": 589, "symmetry": "Eu (⊥ c)", "relative_intensity": 100, "raman_active": false, "kinetic_energy": "O 65%, V 33%", "motion": "stretches V–O antisymmetrically"}, {"frequency_cm-1": 634, "symmetry": "A1g", "relative_intensity": null, "raman_active": true, "kinetic_energy": "O 93%", "motion": "stretches V–O symmetrically"}, {"frequency_cm-1": 636, "symmetry": "A1u", "relative_intensity": null, "raman_active": false, "kinetic_energy": "O 92%", "motion": "stretches V–O symmetrically"}, {"frequency_cm-1": 644, "symmetry": "A2g", "relative_intensity": null, "raman_active": false, "kinetic_energy": "O 83%", "motion": "stretches V–O"}, {"frequency_cm-1": 692, "symmetry": "A2u (∥ c)", "relative_intensity": 8, "raman_active": false, "kinetic_energy": "O 99%", "motion": "stretches V–O"}, {"frequency_cm-1": 754, "symmetry": "A2g", "relative_intensity": null, "raman_active": false, "kinetic_energy": "O 88%", "motion": "stretches V–O symmetrically"}, {"frequency_cm-1": 761, "symmetry": "A1u", "relative_intensity": null, "raman_active": false, "kinetic_energy": "O 90%", "motion": "stretches V–O symmetrically"}, {"frequency_cm-1": 763, "symmetry": "A1g", "relative_intensity": null, "raman_active": true, "kinetic_energy": "O 91%", "motion": "stretches V–O symmetrically"}]}, "ground_state": {"method": "r²SCAN", "program": "dft", "energy_above_hull_meV_per_atom": 125, "magnetic_order": "none"}, "notes_on_the_results": {"notes": ["The Born charges, as means over directions and each element's atoms, are 2.70 for Ca, 4.94 for V and −2.30 for O. A line's dipole needn't follow from the mean Born charges, since their principal values run from 1.42 to 3.13 for Ca and from −4.17 to −1.27 for O.", "The polar mode at 20 cm⁻¹ is so soft that a small error in the forces would move it far.", "The lowest vibration at Γ, at 20 cm⁻¹, is too near zero to tell whether the crystal would distort."]}, "run_times": {"this_property": ["r²SCAN DFPT Γ-point phonons, permittivity and Born charges with their ground state (30 atoms, 50 k-points, further k-points of its own for the field's response): 1.9 min on 16 vCPUs (Intel Xeon)."]}}